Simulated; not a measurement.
{"series": "Thermal ALD from CoCl2 and SiCl4 and then H2", "what_changes": "the film or its face", "about": "These values are gathered from the members' own records, and the series may have further members that aren't given here. A pair of members is compared in the methods that have both. The methods disagree on it if two put it in opposite orders, each by more than any stated margin, and it's otherwise too close to tell if one is within that margin. Signs are counted likewise. A percentage is null where the mean size is within the margin. Agreement between methods doesn't show that they're right.", "quantities": [{"quantity": "the lowest temperature at which the precursor by itself goes on depositing its metal, or a carbide, nitride, oxide or phosphide of it, in K", "methods_and_checks": ["Our own mean-field simulations of thermal ALD on one face of the film, every 25 °C from 50 to 650 °C, with rate constants from plane-wave DFT: rev-vdW-DF2's structures and vibrations, and each functional's single points. Doses are 10 Pa of the precursor for 2 s and 100 Pa of each co-reactant for 10 s. optB88-vdW is close kin to rev-vdW-DF2, and RPBE has no dispersion, which can give a molecule a false barrier to landing. The model has only the film's own surface and buries free carbon only where a quantity says so, so it can miss the decomposition that ends a real window. It assumes that by-products never return, so that an uphill cycle can run, that a dose of Si or B limits itself, and that just one layer of a compound film can react in a cycle, and mixes freely. It also assumes that H and a co-reactant's own species don't crowd the precursor's, though in DFT's layers they do. Many windows rest on that, so a note gives rev-vdW-DF2's value with shared crowding where it differs. Each cycle has its own list of steps, whose choice can change a carbon-bearing precursor's growth hundreds of times, and decide whether there is any. A full layer can jam, since a step's products need their whole size in it, which can give a false lack of growth. Growth can be very sensitive to those sizes: making one residue 7% smaller cut one cycle's a hundredfold, and giving fragments that differ only in H their own sizes, in place of one, moved some onsets by over 200 K, in several functionals alike. Growth counts as the film's where it's near its composition, the precursor doesn't go on depositing with its residues, and no one foreign solid stays favoured, with over one atom a nm² of its foreign elements on the face, through all the doses (in unlimited growth, the precursor's) of the last cycle, or of most of the last ones where they swing. One usually is after some dose, so a real film may be impure. Growth doesn't count as self-limited where a longer dose of the precursor, or of a co-reactant with Al or Zn, was found to raise the deposit steeply, to several layers. All four functionals put every checked deposition from a halide, a carbonyl or RuO4 too far uphill, by about half of its enthalpy's mean size, so a lack of growth, or etching, may be false even where they agree. This model missed our pass mark against published processes (70% of each outcome right, and temperatures within 50 K, better than guessing their median and 75% in order). So did an earlier version, whose cases guided its changes. It ran at its own doses, on flat faces, and is fitted to no case, but wasn't built blind to any. Growth counted, self-limited or not, at any temperature that the paper tried, unless one foreign solid stayed favoured. The figures are rev-vdW-DF2's. Its new cases are too few for a pass. Of 6 processes that grew the metal, it grew it in 3, but all of those are just old cases with one more dose. In 6 that grew an oxide or a nitride, it grew no metal, but nothing else either. For 7 precursors, its temperatures of decomposition were a mean 219 K from the published ones (42% of the absolute temperature; +162 K with its sign), or 120 K (23%; +40 K) if their carbon can become graphite, against 85 K for guessing their median. Many of the published ones are only upper bounds, and one is disputed. On the old cases, which are no test of the changes, it grew the metal in 19 of the 24 that did (RPBE in 4, and rev-vdW-DF2 in 2 if every adsorbate crowds every other), and wrongly in 3 of the 11 that didn't. It was off by 78 K (16%; +58 K) in 18 lowest reported temperatures of growth, against 47 K for guessing, and by 267 K (50%; +255 K) in 8 of decomposition, or 126 K (24%; +37 K) with graphite, against 86 K. Temperatures outside 50 to 650 °C count as those ends, and without graphite 9 of the 15 precursors didn't decompose below 650 °C. Most of the processes that grew the metal burn the ligands of Ru, Rh or Ir, and none confirms the model's growth from a chloride, or of a silicide or an aluminide. The model also missed our pass mark on published processes for Co, Cu, Ni, Pt, W and four nitrides, with no silicide or aluminide among them. They were listed beforehand, but the model was then changed after runs on closely related cycles, and a few weren't calculated. In rev-vdW-DF2 it grew the metal in 13 of 15 that did (7 if every adsorbate crowds every other, and 4 in RPBE), though two of those were only a Cu precursor's own decomposition. The count stayed at 13 until more of nitrogen's steps were added, which made it 14, but that came after these results had been seen, so the gain is no test. It grew the metal in just 2 of 12 more that had been set aside as poorer tests. It grew a conducting nitride in 2 of 10 that did, and only from 450 °C. Of 28 that gave an oxide, another nitride or nothing, it wrongly grew the conductor in 11 (4 with that crowding), and nothing in 14. With O₂ or O₃ as the only co-reactant, all 12 processes of Co, Cu, Ni and W really gave oxides, but it gave the metal in 7. It was off by a mean 122 K (23% of the absolute temperature; +89 K with its sign) in 11 lowest reported temperatures of growth, most of all on the nitrides, against 79 K for guessing their median. In 11 temperatures of decomposition, many only bounds and none on Cu or Ni, it was off by 264 K (51%; +264 K), or 135 K (26%; +84 K) with graphite, against 66 K. Those figures count as 650 °C the 2 that didn't grow below that, and the 7 that didn't decompose (1 with graphite)."], "members": [{"member": "CoSi(100)", "note": "None up to 923 K in r²SCAN+rVV10 and RPBE. For this halide the functionals may err downhill. rev-vdW-DF2's enthalpy of 1/2 [CoCl2]2(g) → Co(s) + Cl2(g) at 25 °C is 0.99 eV, 40% under ωB97M-V's 1.66 (which uses the metal's measured sublimation), and optB88-vdW's is near it. So their growth, above all by the precursor alone, may be false or begin too cold. Any metal from the precursor by itself grows at this compound face's rates, though it would soon cover the face, so such growth may be false. In rev-vdW-DF2 CoCl2's dose is over 10,000 times its vapour pressure at 50 to 225 °C, so it would probably just condense there. The model doesn't let it, so any growth there may be false.", "rev-vdW-DF2": 623.0, "optB88-vdW": 648.0}, {"member": "CoSi₂(110)", "note": "None up to 923 K in r²SCAN+rVV10 and RPBE. For this halide the functionals may err downhill. rev-vdW-DF2's enthalpy of 1/2 [CoCl2]2(g) → Co(s) + Cl2(g) at 25 °C is 0.99 eV, 40% under ωB97M-V's 1.66 (which uses the metal's measured sublimation), and optB88-vdW's is near it. So their growth, above all by the precursor alone, may be false or begin too cold. Any metal from the precursor by itself grows at this compound face's rates, though it would soon cover the face, so such growth may be false. In rev-vdW-DF2 CoCl2's dose is over 10,000 times its vapour pressure at 50 to 225 °C, so it would probably just condense there. The model doesn't let it, so any growth there may be false.", "rev-vdW-DF2": 523.0, "optB88-vdW": 598.0}, {"member": "CoSi₂(111)", "note": "None up to 923 K in r²SCAN+rVV10 and RPBE. For this halide the functionals may err downhill. rev-vdW-DF2's enthalpy of 1/2 [CoCl2]2(g) → Co(s) + Cl2(g) at 25 °C is 0.99 eV, 40% under ωB97M-V's 1.66 (which uses the metal's measured sublimation), and optB88-vdW's is near it. So their growth, above all by the precursor alone, may be false or begin too cold. Any metal from the precursor by itself grows at this compound face's rates, though it would soon cover the face, so such growth may be false. In rev-vdW-DF2 CoCl2's dose is over 10,000 times its vapour pressure at 50 to 225 °C, so it would probably just condense there. The model doesn't let it, so any growth there may be false. Near or below the simulated amounts of Cl*, DFT's layers rebuild the face or react, so their saturation is unsure, and a real face may go on reacting.", "rev-vdW-DF2": 523.0, "optB88-vdW": 598.0}], "agreement": {"optB88-vdW against rev-vdW-DF2": {"on_each_member's_sign": {"agree": 3, "disagree": 0}, "on_each_pair's_order": {"agree": 2, "disagree": 0, "too_close_to_tell": 1}, "mean_difference": 58.3, "mean_absolute_difference_as_percent_of_the_mean_size": 10.5, "mean_absolute_difference_in_changes_between_members_as_percent_of_their_mean_size": 50.0}}}, {"quantity": "the width of the film's window of self-limited growth up to 400 °C, in K (25 for each temperature in it)", "methods_and_checks": ["Our own mean-field simulations of thermal ALD on one face of the film, every 25 °C from 50 to 650 °C, with rate constants from plane-wave DFT: rev-vdW-DF2's structures and vibrations, and each functional's single points. Doses are 10 Pa of the precursor for 2 s and 100 Pa of each co-reactant for 10 s. optB88-vdW is close kin to rev-vdW-DF2, and RPBE has no dispersion, which can give a molecule a false barrier to landing. The model has only the film's own surface and buries free carbon only where a quantity says so, so it can miss the decomposition that ends a real window. It assumes that by-products never return, so that an uphill cycle can run, that a dose of Si or B limits itself, and that just one layer of a compound film can react in a cycle, and mixes freely. It also assumes that H and a co-reactant's own species don't crowd the precursor's, though in DFT's layers they do. Many windows rest on that, so a note gives rev-vdW-DF2's value with shared crowding where it differs. Each cycle has its own list of steps, whose choice can change a carbon-bearing precursor's growth hundreds of times, and decide whether there is any. A full layer can jam, since a step's products need their whole size in it, which can give a false lack of growth. Growth can be very sensitive to those sizes: making one residue 7% smaller cut one cycle's a hundredfold, and giving fragments that differ only in H their own sizes, in place of one, moved some onsets by over 200 K, in several functionals alike. Growth counts as the film's where it's near its composition, the precursor doesn't go on depositing with its residues, and no one foreign solid stays favoured, with over one atom a nm² of its foreign elements on the face, through all the doses (in unlimited growth, the precursor's) of the last cycle, or of most of the last ones where they swing. One usually is after some dose, so a real film may be impure. Growth doesn't count as self-limited where a longer dose of the precursor, or of a co-reactant with Al or Zn, was found to raise the deposit steeply, to several layers. All four functionals put every checked deposition from a halide, a carbonyl or RuO4 too far uphill, by about half of its enthalpy's mean size, so a lack of growth, or etching, may be false even where they agree. This model missed our pass mark against published processes (70% of each outcome right, and temperatures within 50 K, better than guessing their median and 75% in order). So did an earlier version, whose cases guided its changes. It ran at its own doses, on flat faces, and is fitted to no case, but wasn't built blind to any. Growth counted, self-limited or not, at any temperature that the paper tried, unless one foreign solid stayed favoured. The figures are rev-vdW-DF2's. Its new cases are too few for a pass. Of 6 processes that grew the metal, it grew it in 3, but all of those are just old cases with one more dose. In 6 that grew an oxide or a nitride, it grew no metal, but nothing else either. For 7 precursors, its temperatures of decomposition were a mean 219 K from the published ones (42% of the absolute temperature; +162 K with its sign), or 120 K (23%; +40 K) if their carbon can become graphite, against 85 K for guessing their median. Many of the published ones are only upper bounds, and one is disputed. On the old cases, which are no test of the changes, it grew the metal in 19 of the 24 that did (RPBE in 4, and rev-vdW-DF2 in 2 if every adsorbate crowds every other), and wrongly in 3 of the 11 that didn't. It was off by 78 K (16%; +58 K) in 18 lowest reported temperatures of growth, against 47 K for guessing, and by 267 K (50%; +255 K) in 8 of decomposition, or 126 K (24%; +37 K) with graphite, against 86 K. Temperatures outside 50 to 650 °C count as those ends, and without graphite 9 of the 15 precursors didn't decompose below 650 °C. Most of the processes that grew the metal burn the ligands of Ru, Rh or Ir, and none confirms the model's growth from a chloride, or of a silicide or an aluminide. The model also missed our pass mark on published processes for Co, Cu, Ni, Pt, W and four nitrides, with no silicide or aluminide among them. They were listed beforehand, but the model was then changed after runs on closely related cycles, and a few weren't calculated. In rev-vdW-DF2 it grew the metal in 13 of 15 that did (7 if every adsorbate crowds every other, and 4 in RPBE), though two of those were only a Cu precursor's own decomposition. The count stayed at 13 until more of nitrogen's steps were added, which made it 14, but that came after these results had been seen, so the gain is no test. It grew the metal in just 2 of 12 more that had been set aside as poorer tests. It grew a conducting nitride in 2 of 10 that did, and only from 450 °C. Of 28 that gave an oxide, another nitride or nothing, it wrongly grew the conductor in 11 (4 with that crowding), and nothing in 14. With O₂ or O₃ as the only co-reactant, all 12 processes of Co, Cu, Ni and W really gave oxides, but it gave the metal in 7. It was off by a mean 122 K (23% of the absolute temperature; +89 K with its sign) in 11 lowest reported temperatures of growth, most of all on the nitrides, against 79 K for guessing their median. In 11 temperatures of decomposition, many only bounds and none on Cu or Ni, it was off by 264 K (51%; +264 K), or 135 K (26%; +84 K) with graphite, against 66 K. Those figures count as 650 °C the 2 that didn't grow below that, and the 7 that didn't decompose (1 with graphite)."], "members": [{"member": "CoSi(100)", "note": "With shared crowding, 0 K. At 500 °C in r²SCAN+rVV10 the deposit's ratio of Si to Co is over an eighth off 1, so some or all of it is another silicide or the metal, though it counts as CoSi. For this halide the functionals may err downhill. rev-vdW-DF2's enthalpy of 1/2 [CoCl2]2(g) → Co(s) + Cl2(g) at 25 °C is 0.99 eV, 40% under ωB97M-V's 1.66 (which uses the metal's measured sublimation), and optB88-vdW's is near it. So their growth, above all by the precursor alone, may be false or begin too cold. Any metal from the precursor by itself grows at this compound face's rates, though it would soon cover the face, so such growth may be false. In rev-vdW-DF2 CoCl2's dose is over 10,000 times its vapour pressure at 50 to 225 °C, so it would probably just condense there. The model doesn't let it, so any growth there may be false. Whether the film grows up to 400 °C in rev-vdW-DF2 is reversed if a metal atom can join or leave the film with one halogen, as at a kink.", "RPBE": 0.0}, {"member": "CoSi₂(110)", "note": "For this halide the functionals may err downhill. rev-vdW-DF2's enthalpy of 1/2 [CoCl2]2(g) → Co(s) + Cl2(g) at 25 °C is 0.99 eV, 40% under ωB97M-V's 1.66 (which uses the metal's measured sublimation), and optB88-vdW's is near it. So their growth, above all by the precursor alone, may be false or begin too cold. Any metal from the precursor by itself grows at this compound face's rates, though it would soon cover the face, so such growth may be false. In rev-vdW-DF2 CoCl2's dose is over 10,000 times its vapour pressure at 50 to 225 °C, so it would probably just condense there. The model doesn't let it, so any growth there may be false.", "rev-vdW-DF2": 0.0, "r²SCAN+rVV10": 0.0, "optB88-vdW": 0.0, "RPBE": 0.0}, {"member": "CoSi₂(111)", "note": "For this halide the functionals may err downhill. rev-vdW-DF2's enthalpy of 1/2 [CoCl2]2(g) → Co(s) + Cl2(g) at 25 °C is 0.99 eV, 40% under ωB97M-V's 1.66 (which uses the metal's measured sublimation), and optB88-vdW's is near it. So their growth, above all by the precursor alone, may be false or begin too cold. Any metal from the precursor by itself grows at this compound face's rates, though it would soon cover the face, so such growth may be false. In rev-vdW-DF2 CoCl2's dose is over 10,000 times its vapour pressure at 50 to 225 °C, so it would probably just condense there. The model doesn't let it, so any growth there may be false. Near or below the simulated amounts of Cl*, DFT's layers rebuild the face or react, so their saturation is unsure, and a real face may go on reacting.", "rev-vdW-DF2": 0.0, "r²SCAN+rVV10": 0.0, "optB88-vdW": 0.0, "RPBE": 0.0}]}]}